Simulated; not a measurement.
{"material": "Pm-3m RuAl(111) on P6₃/mmc MoS₂(0001)", "family": "metals on semiconductors and insulators", "design": {"substrate": "MoS2", "film": "RuAl", "fit": 1}, "method": "One abrupt interface between two stoichiometric slabs in vacuum, at 0 K, with the film strained to the substrate. Indices are on the axes of each space group's standard setting. Each crystal was relaxed beforehand in r²SCAN+rVV10 in VASP. The learned potential PET-MAD ranked its faces and endings, and with D3 chose the arrangement, and but for magnetic metals and some other magnets set the film's thinning and inner displacements and each slab's far face, which DFT holds as they are. r²SCAN+rVV10 in our DFT code (PAW, 480 eV, dipole correction) relaxed up to 6 Å on each side of the interface, and the same atoms of each slab alone, for up to three pairs of endings. The values are those of the pair with the highest work of separation less the cost of its two cuts, which is the potential's less what the bare slabs gain in DFT. Band edges are those of the unstrained bulk crystals in HSE06, plus any spin–orbit shift from r²SCAN in VASP, lined up by the atoms' potentials in each slab's middle, and followed to the interface along any field there.", "check_against_measurements": {"summary": "The barriers were compared with published measurements on 249 pairs, whatever face was measured and with a pair's two barriers related by its measured gap, and were 0.45 eV off for electrons and 0.53 for holes (root mean square), with the largest misses on wide gaps. Their differences between two substrates under one metal beat predicting none, though for electrons only narrowly without the gaps of over 5 eV, but those between two metals on one substrate didn't: they were 0.44 eV off against 0.38, though 70% of those measured at 0.2 eV or more had the right sign. The works were compared with those of 62 pairs, mostly from liquid drops on ceramics or glass and then raised by 28% (the median by which the solid metals' calculated surface energies exceed their liquids' measured surface tensions), and were 0.76 J/m² too high on average, most of all on nitrides, SiC and diamond, and their differences were worse than predicting none (1.04 against 0.54 J/m²). The dipole is unchecked. Where two metals' barriers were calculated to differ by 0.65 eV or more, the measured difference was typically a third of that, so a ranking of metals is the calculation's, and may not hold in real contacts. The 25 electron barriers that were calculated at 0.6 eV or less, with 1.5 eV or more for holes, were 0.5 eV too low on average. About a fifth of the library was added after this comparison: most of its magnets, ordered alloys and semimetals, every crystal of over 24 atoms, and those with Pr, Nd or a noble gas. Eleven electron barriers with those metals, seven of them Cr's, were then 0.77 eV off, or 0.43 without Cr on BN, which was 2.2 eV too low. Three more were stopped unfinished.", "properties": {"electron barrier": {"bar": "missed, with an error in a change of substrate of 0.63 eV, against a bar of 0.40 and 1.31 for predicting no change", "least_change_taken_as_resolved": "0.65 eV"}, "hole barrier": {"bar": "missed, with an error in a change of substrate of 0.80 eV, against a bar of 0.40 and 1.71 for predicting no change", "least_change_taken_as_resolved": "0.8 eV"}}, "failed": {"a barrier's change between two metals on one substrate": "an error of 0.44 eV, against a bar of 0.40 and 0.38 for predicting no change", "work of separation": "an error in a change of 1.04 J/m², against a bar of 0.45 and 0.54 for predicting no change"}}, "known_limit": "Against measurements of liquid metals on crystals with a gap, this method's works of separation did worse than predicting no change. They are those of ideal, clean faces, and can be many times the measured ones, above all on diamond, SiC and nitrides.", "warnings": ["Nothing tests how far the two crystals would react in time, or whether this interface could be grown. Other faces, endings or oxygen contents can give very different values."], "substrate": {"formula": "MoS2", "space_group": "P6_3/mmc", "lattice_lengths_A": [3.175, 3.175, 12.402], "face": "(0001)", "cells_in_the_ending": 1, "outer_planes_before_relaxing": "S, Mo at 1.6 Å", "on_the_relaxed_bare_face": "each element's outermost atom lies at a depth of 0.0 Å for S and 1.6 Å for Mo", "hse06_gap_eV": 1.45, "r2scan_rvv10_gap_without_spin_orbit_coupling_eV": 1.01, "spin_orbit_coupling_included": true, "bare_ionisation_energy_eV": 5.73, "bare_electron_affinity_eV": 4.29}, "film": {"formula": "RuAl", "space_group": "Pm-3m", "lattice_lengths_A": [2.979, 2.979, 2.979], "face": "(111)", "cells_in_the_ending": 1, "outer_planes_before_relaxing": "Ru, Al at 0.9 Å, Ru at 1.7 Å, Al at 2.6 Å", "on_the_relaxed_bare_face": "each element's outermost atom lies at a depth of 0.0 Å for Ru and 0.8 Å for Al", "note": "The lattice lengths are the unstrained crystal's, and the bare levels the strained film's.", "bare_work_function_eV": 4.49}, "fit": "4 cells of RuAl(111) on 7 of MoS₂(0001), with [1-10] along [5-4-10], in 61.1 Å² and 140 atoms; the film is strained by −0.3% and −0.3% in the plane and +0.4% along its normal", "values": {"electron_barrier_eV": 0.74, "hole_barrier_eV": 0.71, "work_of_separation_J_per_m2": 1.72, "shortest_distance_across_A": 2.23, "interface_dipole_eV": -0.54}, "standard_errors": {}, "definitions": {"electron_barrier_eV": "The substrate's conduction edge less the Fermi level.", "hole_barrier_eV": "The Fermi level less the substrate's valence edge.", "work_of_separation_J_per_m2": "The energy to part the interface into two relaxed slabs, with the film still strained.", "shortest_distance_across_A": "The shortest distance between an atom of the substrate and one of the film.", "interface_dipole_eV": "How far joining raises the film's levels against the substrate's, from where a common vacuum level puts them."}, "search": ["the learned potential PET-MAD, with D3's dispersion, relaxed 32 placings of 2 pairs of endings, and has a work of separation of 1.92 J/m² for this one", "MoS₂ ends, before relaxing and in one cell of its face, in S, Mo at 1.6 Å", "RuAl ends, before relaxing and in one cell of its face, in Ru, Al at 0.9 Å, Ru at 1.7 Å, Al at 2.6 Å"], "other_endings": ["in the same DFT with RuAl ending in Al, Ru at 0.9 Å, Al at 1.7 Å, Ru at 2.6 Å, which ranks 0.73 J/m² behind: electron barrier 0.61 eV, hole barrier 0.84 eV, dipole −0.24 eV and work of separation 1.00 J/m², with a bare work function of 4.65 eV for RuAl and Al–S nearest across (its joined cell's furthest atom, of Ru, moved 0.31 Å)"], "bonding": "shortest distance across 2.23 Å (Ru–S, the film's atom first); contacts within 1.17 times their covalent radii and 0.7 Å of both atoms' shortest: Ru–S 11.5 per nm² at 2.23–2.81 Å, Ru–Mo 1.6 per nm² at 2.96 Å", "structure": {"cell_A": [[-1.587, 8.248, 0.0], [-6.35, -5.499, 0.0], [0.0, 0.0, 48.0]], "symbols": "S Mo S S Mo S S Mo S S Mo S S Mo S S Mo S S Mo S S Mo S S Mo S S Mo S S Mo S S Mo S S Mo S S Mo S S Mo S S Mo S S Mo S S Mo S S Mo S S Mo S S Mo S S Mo S S Mo S S Mo S S Mo S S Mo S S Mo S S Mo S Al Ru Al Ru Al Ru Al Ru Al Ru Al Ru Al Ru Al Ru Al Ru Al Ru Al Ru Al Ru Al Ru Al Ru Al Ru Al Ru Al Ru Al Ru Al Ru Al Ru Al Ru Al Ru Al Ru Al Ru Al Ru Al Ru Al Ru Al Ru", "substrate_atoms": 84, "positions_from_the_learned_potential_A": [[-3.18, -1.83, 6.78], [-4.76, -0.92, 8.34], [-3.18, -1.83, 9.89], [-4.76, -0.92, 12.94], [-3.17, -1.83, 14.5], [-4.76, -0.92, 16.05], [-3.17, -1.83, 19.14], [-4.76, -0.92, 20.7], [-3.17, -1.83, 22.25], [-4.76, -0.93, 25.21], [-3.17, -1.83, 26.78], [-4.78, -0.94, 28.32], [-4.76, 0.92, 6.78], [-6.35, 1.83, 8.34], [-4.76, 0.92, 9.89], [-6.35, 1.83, 12.94], [-4.76, 0.92, 14.5], [-6.35, 1.83, 16.05], [-4.76, 0.92, 19.14], [-6.35, 1.83, 20.7], [-4.76, 0.92, 22.25], [-6.32, 1.83, 25.21], [-4.73, 0.9, 26.77], [-6.31, 1.83, 28.31], [-1.59, 0.92, 6.78], [-3.18, 1.83, 8.34], [-1.59, 0.92, 9.89], [-3.17, 1.83, 12.94], [-1.59, 0.92, 14.5], [-3.17, 1.83, 16.05], [-1.59, 0.92, 19.14], [-3.17, 1.83, 20.7], [-1.59, 0.92, 22.25], [-3.13, 1.82, 25.26], [-1.58, 0.92, 26.86], [-3.24, 1.87, 28.46], [-3.18, 3.67, 6.78], [-4.76, 4.58, 8.34], [-3.18, 3.67, 9.89], [-4.76, 4.58, 12.94], [-3.17, 3.67, 14.5], [-4.76, 4.58, 16.05], [-3.17, 3.67, 19.14], [-4.76, 4.58, 20.7], [-3.17, 3.67, 22.25], [-4.75, 4.58, 25.23], [-3.16, 3.66, 26.78], [-4.76, 4.58, 28.38], [-6.35, 3.67, 6.78], [-6.35, -3.67, 8.34], [-6.35, 3.67, 9.89], [-6.35, -3.67, 12.94], [-6.35, 3.67, 14.5], [-6.35, -3.67, 16.05], [-6.35, 3.67, 19.14], [-6.35, -3.67, 20.7], [-6.35, 3.67, 22.25], [-6.37, -3.69, 25.25], [-6.35, 3.66, 26.77], [-6.28, -3.63, 28.42], [-6.35, -1.83, 6.78], [-1.59, 4.58, 8.34], [-6.35, -1.83, 9.89], [-1.59, 4.58, 12.94], [-6.35, -1.83, 14.5], [-1.59, 4.58, 16.05], [-6.35, -1.83, 19.14], [-1.59, 4.58, 20.7], [-6.35, -1.83, 22.25], [-1.59, 4.59, 25.22], [-6.36, -1.85, 26.76], [-1.59, 4.61, 28.31], [-1.59, 6.42, 6.78], [-1.59, -0.92, 8.34], [-1.59, 6.42, 9.89], [-1.59, -0.92, 12.94], [-1.59, 6.42, 14.5], [-1.59, -0.92, 16.05], [-1.59, 6.42, 19.14], [-1.59, -0.92, 20.7], [-1.59, 6.42, 22.25], [-1.59, -0.88, 25.25], [-1.58, 6.44, 26.76], [-1.58, -0.99, 28.43], [-3.11, 2.75, 41.22], [-4.7, -1.83, 40.51], [-4.7, 4.59, 39.6], [-3.11, 2.75, 38.74], [-4.7, -1.83, 37.9], [-4.7, 4.59, 37.03], [-3.11, 2.76, 36.18], [-4.7, -1.83, 35.33], [-4.7, 4.59, 34.43], [-3.11, 2.75, 33.61], [-4.71, -1.81, 32.81], [-4.68, 4.59, 31.74], [-3.01, 2.66, 31.11], [-5.43, 2.46, 30.29], [-2.32, -1.37, 41.22], [-5.49, 2.3, 40.51], [-3.91, 0.46, 39.6], [-2.32, -1.37, 38.74], [-5.49, 2.3, 37.9], [-3.9, 0.46, 37.03], [-2.32, -1.37, 36.18], [-5.49, 2.3, 35.33], [-3.9, 0.46, 34.44], [-2.31, -1.37, 33.61], [-5.5, 2.29, 32.8], [-3.93, 0.46, 31.83], [-2.29, -1.23, 31.11], [-4.55, -1.98, 30.32], [-6.29, 0.01, 41.22], [-1.52, 0.92, 40.51], [-1.52, 7.34, 39.6], [-6.29, 0.0, 38.74], [-1.52, 0.92, 37.9], [-1.52, 7.34, 37.03], [-6.29, 0.01, 36.18], [-1.52, 0.92, 35.3], [-1.52, 7.34, 34.43], [-6.28, 0.01, 33.61], [-1.52, 0.92, 32.7], [-1.51, 7.32, 31.82], [-6.28, 0.01, 31.05], [-2.52, 5.0, 30.33], [-5.49, -4.12, 41.22], [-2.32, 5.05, 40.51], [-0.73, 3.21, 39.6], [-5.49, -4.12, 38.74], [-2.32, 5.05, 37.9], [-0.73, 3.21, 37.03], [-5.49, -4.12, 36.18], [-2.32, 5.05, 35.33], [-0.73, 3.21, 34.43], [-5.49, -4.12, 33.6], [-2.29, 5.04, 32.82], [-0.72, 3.23, 31.82], [-5.61, -4.17, 31.1], [-1.55, 0.92, 29.83]], "relaxed_positions_A": [[-3.18, -1.83, 6.78], [-4.76, -0.92, 8.34], [-3.18, -1.83, 9.89], [-4.76, -0.92, 12.94], [-3.17, -1.83, 14.5], [-4.76, -0.92, 16.05], [-3.17, -1.83, 19.14], [-4.76, -0.92, 20.7], [-3.17, -1.83, 22.25], [-4.77, -0.92, 25.26], [-3.18, -1.83, 26.82], [-4.79, -0.93, 28.36], [-4.76, 0.92, 6.78], [-6.35, 1.83, 8.34], [-4.76, 0.92, 9.89], [-6.35, 1.83, 12.94], [-4.76, 0.92, 14.5], [-6.35, 1.83, 16.05], [-4.76, 0.92, 19.14], [-6.35, 1.83, 20.7], [-4.76, 0.92, 22.25], [-6.34, 1.84, 25.25], [-4.75, 0.91, 26.82], [-6.34, 1.84, 28.35], [-1.59, 0.92, 6.78], [-3.18, 1.83, 8.34], [-1.59, 0.92, 9.89], [-3.17, 1.83, 12.94], [-1.59, 0.92, 14.5], [-3.17, 1.83, 16.05], [-1.59, 0.92, 19.14], [-3.17, 1.83, 20.7], [-1.59, 0.92, 22.25], [-3.14, 1.82, 25.32], [-1.59, 0.92, 26.92], [-3.27, 1.88, 28.54], [-3.18, 3.67, 6.78], [-4.76, 4.58, 8.34], [-3.18, 3.67, 9.89], [-4.76, 4.58, 12.94], [-3.17, 3.67, 14.5], [-4.76, 4.58, 16.05], [-3.17, 3.67, 19.14], [-4.76, 4.58, 20.7], [-3.17, 3.67, 22.25], [-4.76, 4.59, 25.26], [-3.18, 3.67, 26.83], [-4.78, 4.59, 28.39], [-6.35, 3.67, 6.78], [-6.35, -3.67, 8.34], [-6.35, 3.67, 9.89], [-6.35, -3.67, 12.94], [-6.35, 3.67, 14.5], [-6.35, -3.67, 16.05], [-6.35, 3.67, 19.14], [-6.35, -3.67, 20.7], [-6.35, 3.67, 22.25], [-6.4, -3.69, 25.3], [-6.35, 3.67, 26.81], [-6.28, -3.61, 28.48], [-6.35, -1.83, 6.78], [-1.59, 4.58, 8.34], [-6.35, -1.83, 9.89], [-1.59, 4.58, 12.94], [-6.35, -1.83, 14.5], [-1.59, 4.58, 16.05], [-6.35, -1.83, 19.14], [-1.59, 4.58, 20.7], [-6.35, -1.83, 22.25], [-1.61, 4.6, 25.26], [-6.37, -1.83, 26.8], [-1.58, 4.6, 28.35], [-1.59, 6.42, 6.78], [-1.59, -0.92, 8.34], [-1.59, 6.42, 9.89], [-1.59, -0.92, 12.94], [-1.59, 6.42, 14.5], [-1.59, -0.92, 16.05], [-1.59, 6.42, 19.14], [-1.59, -0.92, 20.7], [-1.59, 6.42, 22.25], [-1.6, -0.86, 25.31], [-1.59, 6.44, 26.81], [-1.59, -1.0, 28.51], [-3.1, 2.75, 41.27], [-4.69, -1.84, 40.56], [-4.69, 4.58, 39.65], [-3.1, 2.75, 38.8], [-4.69, -1.84, 37.95], [-4.69, 4.58, 37.09], [-3.1, 2.75, 36.23], [-4.69, -1.84, 35.37], [-4.69, 4.58, 34.47], [-3.1, 2.73, 33.66], [-4.67, -1.81, 32.87], [-4.68, 4.6, 31.8], [-2.98, 2.73, 31.16], [-5.38, 2.35, 30.32], [-2.31, -1.38, 41.27], [-5.48, 2.29, 40.56], [-3.89, 0.46, 39.65], [-2.31, -1.38, 38.8], [-5.48, 2.29, 37.95], [-3.89, 0.46, 37.09], [-2.31, -1.38, 36.23], [-5.48, 2.28, 35.37], [-3.89, 0.44, 34.49], [-2.29, -1.37, 33.65], [-5.51, 2.31, 32.86], [-3.94, 0.5, 31.87], [-2.33, -1.24, 31.14], [-4.63, -1.94, 30.35], [-6.28, -0.0, 41.27], [-1.51, 0.91, 40.56], [-1.51, 7.33, 39.65], [-6.27, -0.0, 38.8], [-1.51, 0.91, 37.95], [-1.51, 7.33, 37.09], [-6.27, -0.0, 36.23], [-1.51, 0.91, 35.34], [-1.51, 7.33, 34.49], [-6.27, 0.01, 33.65], [-1.51, 0.92, 32.73], [-1.52, 7.29, 31.86], [-6.28, -0.02, 31.06], [-2.43, 5.07, 30.36], [-5.48, -4.13, 41.27], [-2.31, 5.04, 40.56], [-0.72, 3.2, 39.65], [-5.48, -4.13, 38.8], [-2.31, 5.04, 37.95], [-0.72, 3.2, 37.09], [-5.48, -4.13, 36.23], [-2.32, 5.03, 35.37], [-0.72, 3.21, 34.48], [-5.5, -4.12, 33.65], [-2.28, 5.01, 32.88], [-0.67, 3.22, 31.87], [-5.57, -4.21, 31.13], [-1.55, 0.93, 29.88]], "largest_force_eV_per_A": 0.055}, "run_times": ["structure search with the learned potential PET-MAD and D3 (140 atoms): 159 s on 16 vCPUs (Intel Xeon).", "r²SCAN+rVV10 potentials and edges of a bulk crystal in our DFT code (6 atoms): 5 s on 16 vCPUs (Intel Xeon).", "HSE06 band edges of a bulk crystal in our DFT code (6 atoms): 6 s on 16 vCPUs (AMD EPYC).", "r²SCAN+rVV10 relaxation of a slab in our DFT code, 5 runs (56 to 140 atoms): 23 to 366 s each on 16 vCPUs (AMD EPYC, Intel Xeon).", "r²SCAN+rVV10 single point of a slab in our DFT code, 2 runs (140 atoms): 195 to 245 s each on 60 vCPUs (AMD EPYC).", "r²SCAN+rVV10 single point of a slab in our DFT code, 3 runs (56 to 84 atoms): 66 to 187 s each on 16 vCPUs (Intel Xeon)."]}